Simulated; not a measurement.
{"formula": "ZrP2S8", "space_group": "P-4n2", "property": "orbital make-up of the electronic states", "method": {"name": "r²SCAN+rVV10, with Löwdin's projections of the states", "program": "our DFT code", "known_error": "In our tests on 61 crystals, our DFT code and VASP agreed within 0.05 eV on a centre and 1 point on a share nine times in ten, but another choice of orbitals often changes a share by 10 to 60% of itself, and typically moves a centre by 0.1 eV, or by 0.3 for an early metal's d and 0.7 for a metal's p."}, "notes": ["Our DFT code projects the states on free atoms' orbitals, made orthogonal by Löwdin's method, and our own script averages over energy, so counts and shares are approximate.", "A shell's centre is the mean energy of the middle 80% of its filled states, over all its element's atoms, and its marks are the means around their 10% and 90% points. Its count includes its share of the bonds, so a formally empty shell has one too.", "Energies are from the valence-band top, and states are counted down to −17 eV. A shell may have gaps between its marks, so its centre is a mean and needn't be a level. Weight in a distant band can pull a mark far out, and the centre too.", "The shares of the highest filled and the lowest empty state are means over any states that are degenerate with them. Those within 0.3 eV can differ, since a flatter band nearby can outweigh that state.", "The rest of the states lies in shells that aren't named, such as most elements' outer s, or in no orbital, as between the atoms. Most metals' empty p shells aren't projected on, so their neighbours' counts and shares take in part of that weight.", "The remaining notes are on the crystal's structure and ground state.", "The gap in r²SCAN+rVV10 is typically 20 to 30% too narrow, by our tests."], "structure": {"cell": {"a": 12.437, "c": 7.184}, "sites": [["Zr", "4f", 0.0958, 0.4042, 0.25], ["P", "8i", 0.0743, 0.168, 0.0764], ["S", "8i", 0.0055, 0.7834, 0.3007], ["S", "8i", 0.0197, 0.8572, 0.8359], ["S", "8i", 0.0567, 0.5606, 0.4906], ["S", "8i", 0.1848, 0.2746, -0.0044]], "relaxed_in": "r²SCAN+rVV10", "starting_structure": "a guess, made by putting other elements into another crystal's structure, and relaxing or resizing it with learned potentials"}, "values": {"filled_shells": {"Zr 4d": {"electrons_per_atom": 2.7, "centre_eV": null, "lower_mark_eV": null, "upper_mark_eV": -0.8}, "P 3p": {"electrons_per_atom": 2.8, "centre_eV": null, "lower_mark_eV": null, "upper_mark_eV": -4.1}, "S 3p": {"electrons_per_atom": 4.4, "centre_eV": -2.92, "lower_mark_eV": -6.6, "upper_mark_eV": -0.9}}, "shares_within_0.3_eV_of_the_valence_band_top_percent": {"S 3p": 82, "Zr 4d": 16, "the rest": 2}, "shares_within_0.3_eV_of_the_conduction_band_bottom_percent": {"Zr 4d": 71, "S 3p": 20, "P 3p": 2, "the rest": 7}, "shares_of_the_highest_filled_state_percent": {"S 3p": 80, "Zr 4d": 18, "the rest": 2}, "shares_of_the_lowest_empty_state_percent": {"Zr 4d": 75, "S 3p": 17, "P 3p": 2, "the rest": 7}}, "ground_state": {"method": "r²SCAN+rVV10", "program": "our DFT code", "energy_above_hull_meV_per_atom": 3, "magnetic_order": "none"}, "notes_on_the_results": {"notes": ["Part of Zr 4d lies far down, among the s bands, which pull its lower mark down to −10.4 eV, and can pull its centre too, which comes out at −3.15 eV, so neither is given as a value.", "Part of P 3p lies far down, among the s bands, which pull its lower mark down to −13.7 eV, and can pull its centre too, which comes out at −8.04 eV, so neither is given as a value."]}, "run_times": {"this_property": ["Our DFT code, r²SCAN+rVV10 single point with density of states (44 atoms, 36 k-points, 200-point k-mesh for the density of states): 2.8 min on 16 vCPUs (AMD EPYC)."]}}